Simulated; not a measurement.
{"formula": "Ca2PdP3", "space_group": "P2_1/c", "property": "orbital make-up of the electronic states", "method": {"name": "r²SCAN, with Löwdin's projections of the states", "program": "our DFT code", "known_error": "In our tests on 61 crystals, our DFT code and VASP agreed within 0.05 eV on a centre and 1 point on a share nine times in ten, but another choice of orbitals often changes a share by 10 to 60% of itself, and typically moves a centre by 0.1 eV, or by 0.3 for an early metal's d and 0.7 for a metal's p."}, "notes": ["Our DFT code projects the states on free atoms' orbitals, made orthogonal by Löwdin's method, and our own script averages over energy, so counts and shares are approximate.", "A shell's centre is the mean energy of the middle 80% of its filled states, over all its element's atoms, and its marks are the means around their 10% and 90% points. Its count includes its share of the bonds, so a formally empty shell has one too.", "Energies are from the Fermi level, and states are counted down to −12 eV, or −17 for P 3p. A shell may have gaps between its marks, so its centre is a mean and needn't be a level. Weight in a distant band can pull a mark far out, and the centre too.", "Densities of states are of both spins, and are converged to about 5%, except beside narrow peaks and in dips. Those at the Fermi level are averaged over about 0.1 eV, so beside a steep edge they take in its tail.", "The rest of the states lies in shells that aren't named, such as most elements' outer s, or in no orbital, as between the atoms. Most metals' empty p shells aren't projected on, so their neighbours' counts and shares take in part of that weight.", "The empty d shell of Ca is projected on for the shares, and not for the counts.", "The d shell of Ca is wide enough to take in part of the neighbours' states, so its weight at the Fermi level can be too high."], "structure": {"cell": {"a": 5.989, "b": 6.849, "c": 11.848, "beta": 95.31}, "sites": [["Ca", "4e", 0.128, 0.2292, 0.1724], ["Ca", "4e", 0.3543, 0.751, 0.562], ["Pd", "4e", 0.3628, 0.5741, 0.3165], ["P", "4e", 0.1418, 0.1265, 0.9228], ["P", "4e", 0.1748, 0.055, 0.4087], ["P", "4e", 0.4113, 0.5857, 0.806]], "relaxed_in": "r²SCAN", "starting_structure": "a guess, made by putting other elements into another crystal's structure, and relaxing or resizing it with learned potentials"}, "values": {"filled_shells": {"Pd 4d": {"electrons_per_atom": 9.4, "centre_eV": -3.43, "lower_mark_eV": -5.2, "upper_mark_eV": -1.7}, "P 3p": {"electrons_per_atom": 4.0, "centre_eV": -3.53, "lower_mark_eV": -7.4, "upper_mark_eV": -0.8}}, "states_at_the_fermi_level_per_eV_per_atom": 0.36, "mean_states_per_eV_per_atom_in_ranges_from_the_fermi_level": {"−1.5 to 0 eV": 0.4, "−0.3 to 0 eV": 0.39, "0 to 0.3 eV": 0.3, "0 to 1.5 eV": 0.12}, "shares_at_the_fermi_level_percent": {"P 3p": 56, "Ca 3d": 19, "Pd 4d": 14, "the rest": 10}, "states_at_the_fermi_level_per_eV_per_atom_of_its_element": {"Ca 3d": 0.2, "Pd 4d": 0.31, "P 3p": 0.4}}, "ground_state": {"method": "r²SCAN", "program": "our DFT code", "energy_above_hull_meV_per_atom": 59, "magnetic_order": "none"}, "notes_on_the_results": {"notes": ["Within 1.5 eV of the Fermi level the density of states, per eV and atom and averaged over about 0.1 eV, is highest (0.47) at −0.40 eV. Unaveraged, it is under 0.002, as in a gap or a very light band, from about +0.63 to +1.43 eV."]}, "run_times": {"this_property": ["Our DFT code, r²SCAN single point with density of states, 2 runs (24 atoms, 90 k-points, 660-point k-mesh for the density of states): 85 s to 2.4 min each on 16 vCPUs.", "Of these, the runs added for the analysis of the shells (methods run: r²SCAN) used 39 vCPU-minutes.", "Of these, the runs added for the analysis of the Fermi level (methods run: r²SCAN) used 23 vCPU-minutes.", "A calculation may also rest on runs that weren't added for it."]}}